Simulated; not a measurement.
{"formula": "La2Al2GeS8", "space_group": "Cmc2_1", "property": "phonon spectrum", "method": {"name": "harmonic phonons by finite displacements in r²SCAN", "program": "The DFT code for the forces and phonopy 4.13 for the interpolation, with our own scripts for the force constants and sums", "known_error": "In our tests of r²SCAN on insulators without moments, the highest optical frequency at Γ, without any longitudinal shift, was typically 1.3% from the measured one (91 crystals) and the entropy at 298 K 1.2% (62), with nine in ten within about 6 and 4%, but one soft polar mode was 30% too low."}, "notes": ["The force constants are from frozen waves at 6 distinct wavevectors, on a superlattice that is at least 11 Å across.", "The LO–TO splitting is from Born charges and ε∞ found by perturbation theory with r²SCAN.", "The optical frequencies at Γ are without the shift of the longitudinal modes.", "The sums over the modes are given whether or not the crystal survives to each temperature, and leave out anharmonicity and thermal expansion.", "An instability between the calculated wavevectors could be missed, as could a weak one to a uniform strain.", "The Debye temperature is that of a Debye spectrum with the same mean frequency, and can lie far from the usual one, which rests on the sound waves.", "The dispersion's lines are in the reciprocal axes of the conventional cell, and run from Γ up to the wave that doubles the primitive cell. A point with * is interpolated, which is least sure for the lowest branches, and can make a real mode imaginary. At ζ = 0 the longitudinal modes have their shift for that direction.", "Wavevectors q are in the reciprocal axes of the conventional cell.", "The remaining notes are on the crystal's structure and ground state.", "The gap in r²SCAN is typically 20 to 30% too narrow, by our tests."], "values": {"has_imaginary_modes": false, "highest_frequency_cm-1": 502, "optical_frequencies_at_gamma_cm-1": [47, 57, 58, 62, 78, 79, 81, 82, 84, 88, 92, 101, 110, 117, 122, 123, 126, 129, 131, 136, 137, 146, 146, 151, 156, 156, 160, 162, 168, 175, 176, 176, 177, 181, 184, 194, 194, 198, 200, 201, 204, 210, 214, 220, 234, 238, 242, 246, 250, 259, 262, 340, 343, 352, 352, 360, 360, 362, 363, 376, 381, 387, 406, 425, 426, 444, 446, 454, 455, 464, 467, 474, 481, 486, 501], "highest_longitudinal_frequency_at_gamma_cm-1": 502, "frequencies_at_zone_boundary_cm-1": {"q = (0, 0, 1/2)": [30, 30, 35, 35, 60, 60, 60, 60, 80, 80, 83, 83, 100, 100, 102, 102, 110, 110, 126, 126, 131, 131, 138, 138, 151, 151, 159, 159, 160, 160, 166, 166, 173, 173, 178, 178, 182, 182, 196, 196, 197, 197, 203, 203, 218, 218, 227, 227, 241, 241, 248, 248, 261, 261, 343, 343, 352, 352, 361, 361, 361, 361, 382, 382, 402, 402, 426, 426, 445, 445, 454, 454, 471, 471, 479, 479, 502, 502], "q = (1, 0, 0)": [35, 45, 53, 54, 56, 60, 63, 76, 77, 84, 86, 86, 89, 98, 106, 107, 116, 119, 120, 126, 129, 136, 137, 137, 139, 141, 142, 150, 158, 160, 162, 167, 168, 169, 174, 178, 179, 187, 187, 192, 200, 200, 204, 205, 214, 223, 236, 239, 240, 241, 251, 256, 258, 274, 337, 341, 355, 357, 358, 364, 367, 367, 376, 383, 389, 404, 424, 425, 446, 452, 456, 458, 464, 464, 473, 493, 494, 501], "q = (1, 0, 1/2)": [48, 48, 52, 52, 60, 60, 67, 67, 83, 83, 86, 86, 91, 91, 108, 108, 120, 120, 124, 124, 131, 131, 136, 136, 137, 137, 145, 145, 157, 157, 168, 168, 171, 171, 174, 174, 183, 183, 194, 194, 195, 195, 204, 204, 218, 218, 237, 237, 240, 240, 257, 257, 261, 261, 339, 339, 358, 358, 359, 359, 365, 365, 382, 382, 396, 396, 425, 425, 449, 449, 457, 457, 464, 464, 486, 486, 497, 497], "q = (1/2, 1/2, 0)": [58, 59, 61, 70, 77, 77, 77, 80, 81, 86, 89, 92, 99, 100, 107, 109, 115, 120, 122, 122, 132, 134, 137, 141, 142, 145, 148, 150, 154, 155, 160, 167, 175, 176, 179, 180, 183, 184, 190, 190, 195, 201, 205, 207, 214, 218, 223, 227, 233, 239, 258, 258, 266, 267, 332, 333, 341, 342, 363, 368, 369, 370, 378, 385, 399, 402, 437, 437, 444, 447, 460, 461, 470, 472, 481, 484, 491, 492], "q = (1/2, 1/2, 1/2)": [60, 60, 66, 66, 75, 75, 81, 81, 84, 84, 89, 89, 98, 98, 108, 108, 115, 115, 124, 124, 130, 130, 137, 137, 145, 145, 149, 149, 156, 156, 163, 163, 177, 177, 179, 179, 184, 184, 191, 191, 196, 196, 204, 204, 217, 217, 226, 226, 237, 237, 260, 260, 264, 264, 333, 333, 342, 342, 366, 366, 369, 369, 383, 383, 400, 400, 440, 440, 441, 441, 464, 464, 473, 473, 479, 479, 492, 492]}, "dispersion_cm-1": {"(ζ, 0, 0)": {"ζ = 0": [0, 0, 0, 47, 57, 58, 62, 78, 79, 81, 82, 84, 88, 92, 101, 114, 117, 122, 123, 126, 129, 131, 136, 137, 145, 146, 151, 155, 156, 160, 162, 168, 175, 176, 177, 178, 181, 184, 194, 194, 198, 201, 204, 210, 212, 214, 234, 236, 238, 242, 246, 256, 259, 275, 340, 343, 352, 352, 360, 362, 363, 370, 376, 381, 387, 406, 425, 426, 444, 446, 454, 456, 464, 474, 481, 486, 494, 501], "ζ = 1/2*": [23, 28, 49, 50, 58, 58, 61, 72, 77, 81, 83, 89, 92, 94, 105, 106, 113, 119, 124, 127, 128, 135, 135, 140, 140, 144, 152, 153, 157, 157, 163, 169, 169, 172, 175, 179, 181, 185, 190, 194, 198, 201, 204, 207, 213, 221, 234, 236, 239, 244, 247, 257, 258, 275, 338, 341, 354, 356, 358, 363, 366, 369, 376, 382, 388, 405, 425, 425, 445, 449, 455, 456, 464, 469, 479, 487, 498, 499], "ζ = 1": [35, 45, 53, 54, 56, 60, 63, 76, 77, 84, 86, 86, 89, 98, 106, 107, 116, 119, 120, 126, 129, 136, 137, 137, 139, 141, 142, 150, 158, 160, 162, 167, 168, 169, 174, 178, 179, 187, 187, 192, 200, 200, 204, 205, 214, 223, 236, 239, 240, 241, 251, 256, 258, 274, 337, 341, 355, 357, 358, 364, 367, 367, 376, 383, 389, 404, 424, 425, 446, 452, 456, 458, 464, 464, 473, 493, 494, 501]}, "(0, ζ, 0)": {"ζ = 0": [0, 0, 0, 47, 57, 58, 62, 79, 80, 81, 84, 88, 88, 92, 102, 110, 117, 122, 124, 126, 131, 131, 136, 145, 145, 151, 152, 155, 156, 160, 162, 168, 175, 176, 176, 181, 184, 188, 194, 198, 200, 201, 204, 204, 210, 219, 220, 234, 238, 242, 246, 250, 259, 262, 340, 343, 351, 352, 360, 360, 362, 363, 376, 387, 392, 407, 425, 444, 446, 449, 454, 455, 464, 467, 474, 486, 490, 502], "ζ = 1/2*": [55, 60, 65, 68, 74, 76, 77, 81, 82, 88, 91, 91, 97, 101, 105, 110, 111, 121, 121, 128, 133, 133, 136, 140, 140, 146, 150, 151, 151, 158, 159, 162, 177, 177, 179, 181, 183, 186, 187, 193, 195, 199, 205, 207, 215, 218, 223, 227, 229, 244, 255, 261, 264, 268, 332, 334, 341, 342, 364, 368, 369, 371, 378, 385, 399, 402, 436, 438, 443, 448, 459, 463, 467, 473, 481, 483, 491, 493], "ζ = 1": [35, 45, 53, 54, 56, 60, 63, 76, 77, 84, 86, 86, 89, 98, 106, 107, 116, 119, 120, 126, 129, 136, 137, 137, 139, 141, 142, 150, 158, 160, 162, 167, 168, 169, 174, 178, 179, 187, 187, 192, 200, 200, 204, 205, 214, 223, 236, 239, 240, 241, 251, 256, 258, 274, 337, 341, 355, 357, 358, 364, 367, 367, 376, 383, 389, 404, 424, 425, 446, 452, 456, 458, 464, 464, 473, 493, 494, 501]}, "(0, 0, ζ)": {"ζ = 0": [0, 0, 0, 50, 57, 58, 62, 78, 80, 81, 82, 84, 88, 92, 101, 110, 117, 122, 123, 126, 129, 136, 137, 144, 146, 151, 151, 156, 160, 161, 162, 168, 175, 176, 176, 177, 182, 184, 194, 194, 199, 200, 201, 204, 214, 220, 221, 234, 240, 242, 246, 250, 259, 262, 343, 344, 351, 352, 360, 360, 362, 363, 381, 385, 395, 406, 425, 426, 444, 446, 454, 455, 467, 474, 478, 481, 501, 502], "ζ = 1/4*": [16, 18, 29, 47, 50, 58, 61, 75, 79, 81, 81, 85, 93, 96, 100, 108, 113, 120, 123, 127, 129, 131, 137, 142, 149, 151, 157, 157, 161, 161, 161, 168, 174, 175, 177, 177, 182, 184, 194, 195, 198, 199, 201, 204, 215, 220, 222, 232, 240, 242, 247, 249, 260, 262, 343, 344, 352, 352, 360, 361, 362, 362, 381, 384, 397, 405, 425, 426, 444, 445, 454, 455, 468, 473, 478, 480, 501, 502], "ζ = 1/2": [30, 30, 35, 35, 60, 60, 60, 60, 80, 80, 83, 83, 100, 100, 102, 102, 110, 110, 126, 126, 131, 131, 138, 138, 151, 151, 159, 159, 160, 160, 166, 166, 173, 173, 178, 178, 182, 182, 196, 196, 197, 197, 203, 203, 218, 218, 227, 227, 241, 241, 248, 248, 261, 261, 343, 343, 352, 352, 361, 361, 361, 361, 382, 382, 402, 402, 426, 426, 445, 445, 454, 454, 471, 471, 479, 479, 502, 502]}}, "density_of_states": {"bin_width_cm-1": 40, "percent_of_modes": [1, 10, 12, 16, 15, 10, 6, 0, 5, 9, 4, 9, 4]}, "mean_frequency_cm-1": 232, "mean_frequency_by_element_cm-1": {"La": 96, "Al": 342, "Ge": 209, "S": 241}, "debye_temperature_of_the_mean_frequency_K": 445, "widest_gap_cm-1": 57, "branch_groups": [{"branches": 54, "range_cm-1": [0, 275], "kinetic_energy_percent": {"S": 61, "La": 22}}, {"branches": 12, "range_cm-1": [332, 407], "kinetic_energy_percent": {"S": 83, "Ge": 15}}, {"branches": 12, "range_cm-1": [424, 502], "kinetic_energy_percent": {"Al": 58, "S": 41}}], "zero_point_energy_meV_per_atom": 43.2, "vibrational_free_energy_meV_per_atom": {"50 K": 43, "100 K": 40, "200 K": 24, "298 K": -1, "600 K": -118, "1000 K": -331}, "vibrational_entropy_J_per_K_mol_atoms": {"50 K": 2.9, "100 K": 9.1, "200 K": 20.2, "298 K": 28.5, "600 K": 44.7, "1000 K": 57.2}, "isochoric_heat_capacity_J_per_K_mol_atoms": {"50 K": 5.7, "100 K": 12.5, "200 K": 19.3, "298 K": 22.0, "600 K": 24.1, "1000 K": 24.6}, "isochoric_specific_heat_at_298_K_J_per_g_K": 0.432, "mean_on_site_force_constant_N_per_m": {"La": 93, "Al": 223, "Ge": 251, "S": 136}, "rms_displacement_along_one_axis_at_298_K_Å": {"La": 0.1, "Al": 0.094, "Ge": 0.091, "S": 0.103}, "rms_displacement_along_one_axis_at_0_K_Å": {"La": 0.039, "Al": 0.051, "Ge": 0.041, "S": 0.054}, "rms_displacement_by_axis_at_298_K_Å": {"La": {"a": 0.093, "b": 0.103, "c": 0.105}, "Al": {"a": 0.091, "b": 0.089, "c": 0.101}, "Ge": {"a": 0.083, "b": 0.086, "c": 0.104}, "S": {"a": 0.095, "b": 0.102, "c": 0.111}}}, "structure": {"cell": {"a": 17.71, "b": 5.822, "c": 11.518}, "sites": [["La", "8b", 0.1381, 0.0388, 0], ["Al", "8b", 0.1937, 0.4937, 0.2923], ["Ge", "4a", 0, 0.4215, 0.726], ["S", "4a", 0, 0.2035, 0.5706], ["S", "4a", 0, 0.2334, 0.8921], ["S", "8b", 0.0919, 0.3101, 0.2235], ["S", "8b", 0.1902, 0.1327, 0.7423], ["S", "8b", 0.1916, 0.4642, 0.4835]], "relaxed_in": "r²SCAN", "starting_structure": "a guess, made by putting other elements into another crystal's structure, and relaxing or resizing it with learned potentials"}, "ground_state": {"method": "r²SCAN", "program": "dft", "energy_above_hull_meV_per_atom": 0, "magnetic_order": "none"}, "notes_on_the_results": {"notes": ["The zone's boundary is listed only where a wave doubles the cell. The softest mode there has 49% of its kinetic energy on La, 34% on S and 12% on Ge, and moves the atoms mostly along b."]}, "run_times": {"this_property": ["r²SCAN single point (26 atoms, 48 k-points): 49 s on 4 vCPUs (AMD EPYC).", "r²SCAN single point, 184 runs: from 17 s (26 atoms, 48 k-points) to 61 s (52 atoms, 24 k-points) on 16 vCPUs, summing to 1.9 h.", "r²SCAN DFPT permittivity and Born charges with their ground state (26 atoms, 45 k-points, further k-points of its own for the field's response): 48 s on 16 vCPUs (AMD EPYC).", "phonopy, phonon spectrum and thermal properties from given force constants (26 atoms): 7 s on 4 vCPUs (AMD EPYC).", "phonopy, phonon density of states from given force constants (26 atoms): 4 s on 4 vCPUs (AMD EPYC).", "phonopy, phonon dispersion from given force constants (26 atoms): 2 s on 4 vCPUs (AMD EPYC).", "Together these used 31 vCPU-hours."]}}